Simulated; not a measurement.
{"series": "Diffusion of C along the Σ5 (001) twist boundary of metals", "what_changes": "the host", "about": "These values are gathered from the members' own records, and the series may have further members that aren't given here. A pair of members is compared in the methods that have both. The methods disagree on it if two put it in opposite orders, each by more than any stated margin, and it's otherwise too close to tell if one is within that margin. Signs are counted likewise. A percentage is null where the mean size is within the margin. Agreement between methods doesn't show that they're right.", "quantities": [{"quantity": "activation energy in the easiest direction, in eV"}, {"quantity": "segregation energy of the lowest state, in eV (negative where it's bound)", "methods_and_checks": ["r²SCAN forms and saddles in the DFT code, from a learned potential's search, with the other methods as single points on those structures, scaled to their own lattices. They're at 0 K, with one defect in a small periodic cell. Each activation energy counts from the lowest state in its own cell, so a boundary that binds the mover can have a higher one than the crystal and still carry more. H, B, C, N and O were made to travel only as interstitials. This sort missed its lab check, of activation energies in metals. Differences between guests in one metal were off by 0.41 eV, or 148% of their measured size. Differences between metals' self-diffusion were off by 0.50 eV, or 54% of their measured size. Most guests' measurements are of the triple product, which includes segregation, and were compared with the route's top over the guest in the perfect crystal. The median of three of our higher-energy boundaries stood for a polycrystal. Each was taken in its easiest direction, though a real polycrystal needs the harder ones too."], "agreement": {"margin": 0.05, "all methods": {"on_each_pair's_order": {"agree": 14, "disagree": 0, "too_close_to_tell": 1}}, "PBEsol against r²SCAN": {"on_each_pair's_order": {"agree": 14, "disagree": 0, "too_close_to_tell": 1}, "mean_difference": 0.0283, "mean_absolute_difference_as_percent_of_the_mean_size": 6.4}, "RPBE against r²SCAN": {"on_each_pair's_order": {"agree": 14, "disagree": 0, "too_close_to_tell": 1}, "mean_difference": 0.232, "mean_absolute_difference_as_percent_of_the_mean_size": 13.8}}}, {"quantity": "activation energy in the easiest direction less the perfect crystal's, in eV"}, {"quantity": "activation energy of that mover's dilute flux in the easiest direction less the perfect crystal's, in eV (with the segregation energy counted)"}]}